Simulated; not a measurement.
{"property": "local vibrational modes of a defect", "host": "α-Al₂O₃", "formula": "Al2O3", "defect": "N on a site of O", "symbol": "N_O", "charge": "-1", "space_group_of_the_host": "R-3c", "series": ["Local modes of an atom on a site of O in α-Al₂O₃", "Local modes of N_O in α-Al₂O₃, by charge", "Local modes of N_O(-1) across hosts"], "method": "Every value is calculated by DFT, and not measured, in the plane-wave PAW program VASP 6.6.1, and is in the meta-GGA r²SCAN unless it's under another method's name. The cell has 80 sites, on the lattice of r²SCAN in our DFT code, with one mean-value k-point, a cutoff of 500 eV and the PAW files Al, N_GW_new and O_GW_new. Its charge has a uniform background, and its forces no correction for that. Each run began with a rough one in PBEsol, from neutral atoms, whose mismatch in charge can set off a BRMIX warning there. The form and spin that it starts from were the lowest at this charge in HSE06, in a search of many sites, shapes and spins in our DFT code, on an earlier build, in which this charge is stable for some Fermi levels. That leaves out states whose carrier spreads into the host's bands. Such a search misses a lower form in about 4% of cases. r²SCAN relaxed that start, and moved the light atom (N#1) by ±0.02 Å along three axes. The other force constants began as the perfect supercell's in r²SCAN, with guessed springs for new bonds. Those that a local mode needs were then calculated, by further moves along it, until at least 95% of it lay along calculated moves. That analysis is by our own code. To compare methods, the screened hybrid HSE06 and the GGAs PBEsol and RPBE were each set to relax the defect in that cell, and to move it there along the highest of those modes, up to three (only the highest of a degenerate set), allowing for a small change in their shape. All keep that one lattice. Each method's own would change its values. There is no dispersion term, spin–orbit coupling, temperature or zero-point expansion of the lattice.", "lab_check": "For modes of heavier atoms, r²SCAN passed a check against 45 measured lines in semiconductors, with none in an oxide. It found no mode for one. Its harmonic values of the rest were 2.0% off on average and 9% at worst, and its changes between defects in one host were 8% off, with the right sign in 269 of the 270 that were over 3%. HSE06 was about 2% off, and PBEsol and RPBE 3 to 4% too low. Over both H and heavier atoms, 45 isotope shifts were 4.6% off. Most of the measured lines were read in abstracts, reviews and tables, and no mode in a gap of the host's bands was among them.", "known_error": "In 95 defects in oxides, nitrides and other crystals with wide gaps, a cell of about twice this size changed local modes by 0.5% on average and 2.6% at most, but for one that relaxed otherwise. A 2×2×2 k-mesh changed those of about 120 defects by 0.2% on average and 3% at most. Harder PAW files at 950 eV changed 115 defects' modes by 0.5% on average and 7% at most. Moving every atom changed three defects' by at most 0.2%. A mode near a band's edge can count as local in one cell and not in another, and one can be missed if it's weakly localised, above all in a gap, or if it lies mostly on a displaced neighbour. Under 1,000 cm⁻¹ HSE06's values, which come from its forces, are now and then rough. ", "definitions": "A local mode here lies outside the perfect crystal's phonon bands (over 1% above their top, or in a gap and 2.5% clear of them), and has at least 30% of its kinetic energy on the light atoms and their neighbours. The defect's other atoms may have modes of their own, which are given apart, and only where they were calculated and lie over 2% above the bands. The point group is that of the atoms within about 3 Å of the defect, to 0.05 Å. Modes that it makes degenerate are given as one, at their mean, since the cell's shape and its k-points can split them, and can lower the point group too. Wavenumbers are harmonic unless they're called anharmonic, and are for each element's commonest isotope. Whether a mode shows in infrared absorption or Raman scattering isn't calculated. A light atom's force constants and own wavenumbers are with every other atom held, along its three principal axes, and aren't lines of a spectrum. Its quartiles are those of the wavenumbers among which its kinetic energy along that axis is shared once all atoms move. Inside the host's bands these are rough, since they rest mostly on the perfect crystal's force constants, and are no sharp lines. A small v is a vacancy.", "structure_in_r²SCAN": {"shape": "One N lies on a 4-fold site of O, with 4 Al at 1.82 to 1.89 Å.", "point_group": "C2", "atoms_Å": {"N#1": "0.000 0.000 0.000", "Al#2": "-1.628 0.130 -0.797", "Al#3": "0.700 1.475 0.797", "Al#4": "0.696 -1.190 1.290", "Al#5": "0.683 -1.197 -1.290"}, "largest_force_left_eV/Å": 0.007}, "electrons_in_r²SCAN": {"net_spin_μB": 0, "least_gap_within_one_spin_at_the_k_point_eV": 6.33, "energies_of_other_net_spins_above_it_unrelaxed_eV": {"2 μB": 6.93}}, "top_of_the_host's_phonon_bands_in_r²SCAN": "877 cm⁻¹, from the force constants of a perfect cell of 190 sites. Those lack the long-range field of the longest longitudinal optical waves, which may lie higher, or in a gap. Without that field a gap among the optical bands can also close, and a mode in it then isn't listed.", "local_modes": [{"r²SCAN_wavenumber_cm⁻¹": 950, "degeneracy": 1, "lies": "8% above the host's phonon bands", "shares_of_its_kinetic_energy": {"N#1": 0.75, "Al#2": 0.05, "Al#3": 0.05}, "moves_for_a_longest_of_1": {"N#1": "-0.63 -0.37 -0.68", "Al#2": "0.16 0.01 0.10", "Al#3": "0.09 0.13 0.10", "Al#4": "0.05 -0.01 0.06", "Al#5": "0.02 0.04 0.06"}, "changes_of_bonds_with_those_moves": {"N#1–Al#3": 1.03, "N#1–Al#2": -1.03, "N#1–Al#5": -0.53, "N#1–Al#4": 0.53}, "direction_of_N#1's_move": "47° from the c axis", "isotopes_in_r²SCAN": [{"change": "¹⁵N in place of ¹⁴N at N#1", "wavenumber_cm⁻¹": 927, "shift_cm⁻¹": -23.5}], "by_method_cm⁻¹": {"r²SCAN": 950, "HSE06": 948, "PBEsol": 934, "RPBE": 946}, "methods'_range_as_%_of_their_mean": 1.7}], "light_atoms_in_r²SCAN": [{"atom": "N#1", "neighbours_Å": {"Al#3": 1.817, "Al#2": 1.817, "Al#5": 1.888, "Al#4": 1.888}, "principal_axes": [{"axis": "0.63 0.36 0.69", "force_constant_eV/Å²": 38.5, "own_wavenumber_cm⁻¹": 865, "quartiles_cm⁻¹": [830, 950, 950]}, {"axis": "0.50 -0.86 0.00", "force_constant_eV/Å²": 31.0, "own_wavenumber_cm⁻¹": 776, "quartiles_cm⁻¹": [740, 880, 880]}, {"axis": "-0.59 -0.34 0.73", "force_constant_eV/Å²": 16.6, "own_wavenumber_cm⁻¹": 568, "quartiles_cm⁻¹": [440, 570, 670]}]}], "bonds_by_method_Å": {"mean from N#1 to Al#3, Al#2, Al#5 and Al#4": {"r²SCAN": 1.853, "HSE06": 1.852, "PBEsol": 1.854, "RPBE": 1.852}}, "host_crystal": {"primitive_cell_Å": ["-4.7596 0.0000 0.0000", "2.3798 -4.1219 0.0000", "-2.3798 1.3740 4.3321"], "supercell_matrices": {"80 sites": [[-2, -2, 0], [-2, 0, 0], [0, 0, -2]]}}, "run_times": ["r²SCAN relaxation, force constants and local modes, in VASP, in the small cell (80 atoms): 1,309 s on 16 vCPUs (AMD EPYC).", "HSE06 relaxation and displacements, in VASP, in the small cell (80 atoms): 631 s on 16 vCPUs (AMD EPYC).", "PBEsol relaxation and displacements, in VASP, in the small cell (80 atoms): 109 s on 16 vCPUs (Intel Xeon).", "RPBE relaxation and displacements, in VASP, in the small cell (80 atoms): 125 s on 16 vCPUs (AMD EPYC).", "r²SCAN single point at another spin, in VASP, in the small cell (80 atoms): 88 s on 16 vCPUs (AMD EPYC)."]}